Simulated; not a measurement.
{"material": "Fm-3m SrSe(100) on Fd-3m ZnAl₂S₄(100)", "family": "junctions of semiconductors and insulators", "design": {"substrate": "ZnAl2S4", "film": "SrSe", "fit": 1}, "method": "One abrupt interface between two stoichiometric slabs in vacuum, at 0 K, with the film strained to the substrate. Indices are on the axes of each space group's standard setting. Each crystal was relaxed beforehand in r²SCAN+rVV10 in VASP. The learned potential PET-MAD ranked its faces and endings, and with D3 chose the arrangement, and but for magnetic metals and some other magnets set the film's thinning and inner displacements and each slab's far face, which DFT holds as they are. r²SCAN+rVV10 in our DFT code (PAW, 480 eV, dipole correction) relaxed up to 6 Å on each side of the interface, and the same atoms of each slab alone, for up to three pairs of endings. The values are those of the pair with the highest work of separation less the cost of its two cuts, which is the potential's less what the bare slabs gain in DFT. A further search with PET-MAD and D3 then tried ZnAl₂S₄(100) ending in a chessboard of its tetrahedral cations, which needs a doubled cell. Its best pair of endings was relaxed in the same way, with its next if that was within 0.5 J/m², unless the potential put them over 1.5 J/m² behind the first search's best. They're ranked against single points of the first search's leading pair on that build, whose relaxed bare film they use where they share it. In that ranking the cuts' costs are from the bare slabs' DFT energies, with the potential's allowance for one face of a slab having relaxed more than the other. Any lead of under 0.4 J/m² then counts as a tie. Band edges are those of the unstrained bulk crystals in HSE06, plus any spin–orbit shift, lined up by the atoms' potentials in each slab's middle, and followed to the interface along any field there. The spin–orbit shifts of ZnAl₂S₄ and SrSe are from r²SCAN in VASP.", "check_against_measurements": {"summary": "The valence offsets were compared with published measurements on 103 pairs, whatever face was measured, and the conduction offsets on 40, many of them derived from measured gaps. They were 0.91 and 0.93 eV off (root mean square). Half of the valence offsets were within 0.38 eV, but 19 missed by over 1 eV, and the worst by 3.9 eV. Sorted afterwards, those with a face that is said to be made neutral by a partly filled plane, or with a warning of a field, did no better than predicting no change, and those with a gap of over 6 eV were about 1.2 eV off. The work and the dipole are unchecked. About a fifth of the library was added after this comparison: most of its magnets, ordered alloys and semimetals, every crystal of over 24 atoms, and those with Pr, Nd or a noble gas.", "properties": {"valence offset": {"bar": "missed, with a mean error in a change of 0.92 eV, against a bar of 0.35 and 1.76 for predicting no change", "least_change_taken_as_resolved": "0.95 eV"}, "conduction offset": {"bar": "missed, with a mean error in a change of 0.70 eV, against a bar of 0.35 and 1.42 for predicting no change", "least_change_taken_as_resolved": "0.95 eV"}}}, "known_limit": "Our DFT code often warns that a k-mesh, which is shifted off Γ, lacks the crystal's symmetry. For 107 bulk crystals with that warning, the HSE06 gaps were within 0.1 eV of VASP's. Its effect on the slabs is untested.", "warnings": ["Nothing tests how far the two crystals would react in time, or whether this interface could be grown. Other faces, endings or oxygen contents can give very different values."], "caution": "Some of these results are doubtful; see the notes after them.", "substrate": {"formula": "ZnAl2S4", "space_group": "Fd-3m", "lattice_lengths_A": [9.982, 9.982, 9.982], "face": "(100)", "cells_in_the_ending": 2, "outer_planes_before_relaxing": "Zn, Al₄S₈ at 1.2 Å, Zn₂ at 2.5 Å", "on_the_relaxed_bare_face": "each element's outermost atom lies at a depth of 0.0 Å for S, 0.0 Å for Zn and 0.5 Å for Al", "hse06_gap_eV": 3.41, "r2scan_rvv10_gap_without_spin_orbit_coupling_eV": 2.88, "spin_orbit_coupling_included": true, "bare_ionisation_energy_eV": 7.0, "bare_electron_affinity_eV": 3.59}, "film": {"formula": "SrSe", "space_group": "Fm-3m", "lattice_lengths_A": [6.251, 6.251, 6.251], "face": "(100)", "cells_in_the_ending": 1, "outer_planes_before_relaxing": "SrSe, SrSe at 3.1 Å", "on_the_relaxed_bare_face": "each element's outermost atom lies at a depth of 0.0 Å for Se and 0.1 Å for Sr", "note": "The lattice lengths are the unstrained crystal's, and the bare levels the strained film's.", "hse06_gap_eV": 2.94, "r2scan_rvv10_gap_without_spin_orbit_coupling_eV": 2.6, "spin_orbit_coupling_included": true, "bare_ionisation_energy_eV": 4.96, "bare_electron_affinity_eV": 2.02}, "fit": "5 cells of SrSe(100) on 2 of ZnAl₂S₄(100), with [031] along [001], in 99.6 Å² and 172 atoms; the film is strained by +1.0% and +1.0% in the plane and −0.1% along its normal", "values": {"valence_offset_eV": 0.62, "conduction_offset_eV": 0.15, "work_of_separation_J_per_m2": 0.63, "shortest_distance_across_A": 2.33, "interface_dipole_eV": -1.42, "alignment": "between types I and II, as the two conduction edges are nearly level"}, "standard_errors": {}, "definitions": {"valence_offset_eV": "The film's valence edge less the substrate's.", "conduction_offset_eV": "The film's conduction edge less the substrate's.", "work_of_separation_J_per_m2": "The energy to part the interface into two relaxed slabs, with the film still strained.", "shortest_distance_across_A": "The shortest distance between an atom of the substrate and one of the film.", "interface_dipole_eV": "How far joining raises the film's levels against the substrate's, from where a common vacuum level puts them."}, "search": ["the learned potential PET-MAD, with D3's dispersion, relaxed 32 placings in its first search and 32 more in its further one, and has a work of separation of 0.65 J/m² for the reported placing", "ZnAl₂S₄(100) is made neutral by a partly filled outer plane, and ends, before relaxing and in 2 cells of its face, in Zn, Al₄S₈ at 1.2 Å, Zn₂ at 2.5 Å", "SrSe ends, before relaxing and in one cell of its face, in SrSe, SrSe at 3.1 Å"], "other_endings": null, "bonding": "shortest distance across 2.33 Å (Se–Zn, the film's atom first); contacts within 1.17 times their covalent radii and 0.7 Å of both atoms' shortest: Se–Zn 1.0 per nm² at 2.33 Å, Se–Al 1.0 per nm² at 2.64 Å, Sr–S 4.0 per nm² at 3.06–3.43 Å, Sr–Al 1.0 per nm² at 3.70 Å", "structure": {"cell_A": [[7.058, 7.058, 0.0], [-7.058, 7.058, 0.0], [0.0, 0.0, 50.4]], "symbols": "Zn S S S S Al Al Al Al S S S S Zn Zn S S S S Al Al Al Al S S S S Zn Zn S S S S Al Al Al Al S S S S Zn Zn S S S S Al Al Al Al S S S S Zn Zn S S S S Al Al Al Al S S S S Zn Zn S S S S Al Al Al Al S S S S Zn Zn S S S S Al Al Al Al S S S S Zn Zn S S S S Al Al Al Al S S S S Zn Sr Se Sr Se Sr Se Sr Se Sr Se Sr Se Sr Se Sr Se Sr Se Sr Se Sr Se Sr Se Sr Se Sr Se Sr Se Sr Se Sr Se Sr Se Sr Se Sr Se Sr Se Sr Se Sr Se Sr Se Sr Se Sr Se Sr Se Sr Se Sr Se Sr Se", "substrate_atoms": 112, "positions_from_the_learned_potential_A": [[3.53, 7.01, 7.01], [-1.59, 3.46, 6.96], [1.58, 10.51, 6.95], [-1.59, 10.66, 6.96], [1.59, 3.6, 6.96], [-0.13, 5.15, 7.47], [0.13, 1.91, 7.47], [0.13, 12.21, 7.47], [-0.14, 8.97, 7.47], [-5.47, 7.06, 7.28], [-1.59, 7.06, 7.28], [1.42, 7.05, 7.18], [5.64, 7.06, 7.18], [-3.53, 3.55, 8.26], [-3.53, 10.56, 8.26], [-0.0, 8.69, 9.74], [0.0, 12.49, 9.74], [0.01, 1.63, 9.74], [-0.01, 5.43, 9.74], [5.31, 7.06, 9.73], [1.74, 7.06, 9.73], [-1.82, 7.06, 9.63], [-5.24, 7.06, 9.63], [-3.53, 5.39, 9.76], [3.53, 8.68, 9.71], [3.53, 5.43, 9.71], [-3.53, 8.73, 9.77], [0.0, 10.59, 11.02], [-0.0, 3.53, 11.02], [1.89, 7.06, 12.1], [-1.89, 7.06, 12.1], [-5.16, 7.06, 12.1], [5.16, 7.06, 12.1], [3.53, 8.82, 12.2], [3.53, 5.29, 12.2], [-3.53, 8.82, 12.2], [-3.53, 5.29, 12.2], [-1.89, 10.59, 12.29], [1.89, 10.59, 12.29], [-1.89, 3.53, 12.29], [1.89, 3.53, 12.29], [0.0, 7.06, 13.44], [0.0, 0.0, 13.44], [-3.53, 5.16, 14.6], [-3.53, 8.95, 14.6], [3.53, 5.16, 14.6], [3.53, 8.95, 14.6], [1.76, 3.53, 14.69], [-1.76, 3.53, 14.69], [1.76, 10.59, 14.69], [-1.76, 10.59, 14.69], [0.0, 8.95, 14.78], [0.0, 5.16, 14.78], [-0.0, 1.89, 14.78], [0.0, 12.22, 14.78], [-3.53, 7.06, 15.94], [3.53, 7.06, 15.94], [-1.63, 3.53, 17.09], [1.63, 10.59, 17.09], [-1.63, 10.59, 17.09], [1.63, 3.53, 17.09], [0.0, 5.29, 17.19], [0.0, 1.76, 17.19], [0.0, 12.35, 17.19], [-0.0, 8.82, 17.19], [-5.42, 7.06, 17.28], [-1.63, 7.06, 17.28], [1.63, 7.06, 17.28], [5.42, 7.06, 17.28], [-3.53, 3.53, 18.43], [3.53, 3.53, 18.43], [0.0, 8.69, 19.59], [0.0, 12.48, 19.59], [0.0, 1.63, 19.59], [0.0, 5.42, 19.59], [5.29, 7.06, 19.68], [1.76, 7.06, 19.68], [-1.76, 7.06, 19.68], [-5.29, 7.06, 19.68], [-3.53, 5.42, 19.77], [3.53, 8.69, 19.77], [3.53, 5.42, 19.77], [-3.53, 8.69, 19.77], [0.11, 10.59, 20.91], [-0.05, 3.53, 20.84], [1.84, 7.07, 22.13], [-1.89, 7.03, 22.13], [-5.15, 7.05, 22.11], [5.17, 7.08, 22.11], [3.46, 8.8, 22.24], [3.53, 5.35, 22.19], [-3.48, 8.8, 22.13], [-3.56, 5.29, 22.18], [-1.87, 10.61, 22.14], [1.88, 10.59, 22.39], [-1.94, 3.51, 22.15], [1.94, 3.53, 22.0], [-0.03, 7.06, 23.6], [0.01, 14.08, 23.47], [-3.49, 5.11, 24.73], [-3.52, 9.08, 24.53], [3.47, 5.16, 24.55], [3.6, 8.97, 24.7], [1.68, 3.6, 24.22], [-1.58, 3.33, 24.38], [1.74, 10.53, 24.93], [-1.7, 10.74, 24.42], [-0.12, 9.01, 24.93], [-0.04, 5.03, 24.81], [0.18, 1.89, 24.78], [0.02, 12.25, 24.92], [-3.71, 7.14, 25.6], [1.75, 10.37, 43.36], [0.34, 13.19, 43.45], [0.35, 13.19, 40.34], [1.75, 10.37, 40.31], [1.75, 10.37, 37.21], [0.34, 13.19, 37.21], [0.34, 13.19, 34.09], [1.75, 10.37, 34.09], [1.77, 10.36, 30.91], [0.36, 13.17, 30.95], [0.16, 13.2, 27.8], [1.83, 10.46, 27.63], [-1.07, 1.9, 43.36], [-2.48, 4.72, 43.45], [-2.48, 4.72, 40.34], [-1.07, 1.9, 40.31], [-1.07, 1.9, 37.21], [-2.48, 4.72, 37.21], [-2.48, 4.72, 34.09], [-1.07, 1.9, 34.09], [-1.1, 1.88, 30.99], [-2.5, 4.74, 30.98], [-2.36, 4.71, 27.89], [-1.14, 1.93, 28.01], [0.34, 6.13, 43.36], [-1.07, 8.96, 43.45], [-1.07, 8.96, 40.34], [0.34, 6.13, 40.31], [0.34, 6.13, 37.21], [-1.07, 8.95, 37.21], [-1.07, 8.95, 34.09], [0.34, 6.13, 34.09], [0.37, 6.15, 31.01], [-1.07, 8.97, 30.99], [-0.96, 8.95, 27.87], [0.38, 6.21, 28.05], [4.58, 4.72, 43.36], [3.16, 7.55, 43.45], [3.17, 7.55, 40.34], [4.58, 4.72, 40.31], [4.58, 4.72, 37.21], [3.16, 7.54, 37.21], [3.16, 7.54, 34.09], [4.58, 4.72, 34.09], [4.56, 4.73, 30.94], [3.16, 7.56, 30.94], [3.2, 7.49, 27.58], [4.55, 4.59, 27.91], [-3.89, 7.54, 43.36], [1.75, 3.31, 43.45], [1.76, 3.31, 40.34], [-3.89, 7.55, 40.31], [-3.89, 7.54, 37.21], [1.75, 3.31, 37.21], [1.75, 3.31, 34.09], [-3.89, 7.54, 34.09], [-3.9, 7.54, 31.01], [1.75, 3.28, 30.98], [1.64, 3.39, 27.89], [-3.94, 7.51, 27.91]], "relaxed_positions_A": [[3.53, 7.01, 7.01], [-1.59, 3.46, 6.96], [1.58, 10.51, 6.95], [-1.59, 10.66, 6.96], [1.59, 3.6, 6.96], [-0.13, 5.15, 7.47], [0.13, 1.91, 7.47], [0.13, 12.21, 7.47], [-0.14, 8.97, 7.47], [-5.47, 7.06, 7.28], [-1.59, 7.06, 7.28], [1.42, 7.05, 7.18], [5.64, 7.06, 7.18], [-3.53, 3.55, 8.26], [-3.53, 10.56, 8.26], [-0.0, 8.69, 9.74], [0.0, 12.49, 9.74], [0.01, 1.63, 9.74], [-0.01, 5.43, 9.74], [5.31, 7.06, 9.73], [1.74, 7.06, 9.73], [-1.82, 7.06, 9.63], [-5.24, 7.06, 9.63], [-3.53, 5.39, 9.76], [3.53, 8.68, 9.71], [3.53, 5.43, 9.71], [-3.53, 8.73, 9.77], [0.0, 10.59, 11.02], [-0.0, 3.53, 11.02], [1.89, 7.06, 12.1], [-1.89, 7.06, 12.1], [-5.16, 7.06, 12.1], [5.16, 7.06, 12.1], [3.53, 8.82, 12.2], [3.53, 5.29, 12.2], [-3.53, 8.82, 12.2], [-3.53, 5.29, 12.2], [-1.89, 10.59, 12.29], [1.89, 10.59, 12.29], [-1.89, 3.53, 12.29], [1.89, 3.53, 12.29], [0.0, 7.06, 13.44], [0.0, 0.0, 13.44], [-3.53, 5.16, 14.6], [-3.53, 8.95, 14.6], [3.53, 5.16, 14.6], [3.53, 8.95, 14.6], [1.76, 3.53, 14.69], [-1.76, 3.53, 14.69], [1.76, 10.59, 14.69], [-1.76, 10.59, 14.69], [0.0, 8.95, 14.78], [0.0, 5.16, 14.78], [0.0, 1.89, 14.78], [0.0, 12.22, 14.78], [-3.53, 7.06, 15.94], [3.53, 7.06, 15.94], [-1.63, 3.53, 17.09], [1.63, 10.59, 17.09], [-1.63, 10.59, 17.09], [1.63, 3.53, 17.09], [0.0, 5.29, 17.19], [0.0, 1.76, 17.19], [0.0, 12.35, 17.19], [0.0, 8.82, 17.19], [-5.42, 7.06, 17.28], [-1.63, 7.06, 17.28], [1.63, 7.06, 17.28], [5.42, 7.06, 17.28], [-3.53, 3.53, 18.43], [3.53, 3.53, 18.43], [0.0, 8.69, 19.59], [0.0, 12.48, 19.59], [0.0, 1.63, 19.59], [0.0, 5.42, 19.59], [5.29, 7.06, 19.68], [1.76, 7.06, 19.68], [-1.76, 7.06, 19.68], [-5.29, 7.06, 19.68], [-3.53, 5.42, 19.77], [3.53, 8.69, 19.77], [3.53, 5.42, 19.77], [-3.53, 8.69, 19.77], [0.1, 10.59, 20.93], [-0.05, 3.53, 20.86], [1.84, 7.07, 22.13], [-1.89, 7.04, 22.13], [-5.15, 7.05, 22.1], [5.17, 7.08, 22.11], [3.47, 8.8, 22.26], [3.53, 5.35, 22.2], [-3.48, 8.81, 22.14], [-3.56, 5.29, 22.21], [-1.87, 10.61, 22.15], [1.89, 10.59, 22.39], [-1.94, 3.51, 22.16], [1.93, 3.53, 22.01], [-0.04, 7.06, 23.6], [0.01, 14.08, 23.48], [-3.49, 5.12, 24.72], [-3.52, 9.08, 24.54], [3.47, 5.16, 24.56], [3.6, 8.97, 24.7], [1.69, 3.6, 24.23], [-1.58, 3.33, 24.4], [1.75, 10.53, 24.97], [-1.71, 10.74, 24.45], [-0.12, 9.01, 24.93], [-0.04, 5.02, 24.81], [0.18, 1.9, 24.78], [0.01, 12.25, 24.92], [-3.71, 7.15, 25.64], [1.75, 10.37, 43.38], [0.34, 13.19, 43.46], [0.35, 13.19, 40.35], [1.75, 10.37, 40.33], [1.75, 10.36, 37.22], [0.34, 13.19, 37.22], [0.34, 13.19, 34.1], [1.75, 10.36, 34.1], [1.77, 10.35, 30.95], [0.36, 13.17, 30.95], [0.16, 13.21, 27.82], [1.83, 10.46, 27.61], [-1.07, 1.9, 43.38], [-2.48, 4.72, 43.46], [-2.48, 4.72, 40.35], [-1.07, 1.9, 40.33], [-1.07, 1.89, 37.22], [-2.48, 4.72, 37.22], [-2.48, 4.72, 34.1], [-1.07, 1.89, 34.1], [-1.1, 1.88, 31.02], [-2.5, 4.74, 30.99], [-2.36, 4.72, 27.93], [-1.14, 1.93, 28.01], [0.34, 6.13, 43.38], [-1.07, 8.96, 43.46], [-1.06, 8.96, 40.35], [0.34, 6.13, 40.33], [0.34, 6.13, 37.22], [-1.07, 8.95, 37.22], [-1.07, 8.95, 34.1], [0.34, 6.13, 34.1], [0.37, 6.15, 31.04], [-1.06, 8.97, 30.99], [-0.96, 8.94, 27.9], [0.38, 6.21, 28.05], [4.58, 4.72, 43.38], [3.17, 7.54, 43.46], [3.17, 7.55, 40.35], [4.58, 4.72, 40.33], [4.58, 4.72, 37.22], [3.16, 7.54, 37.22], [3.16, 7.54, 34.1], [4.58, 4.72, 34.1], [4.56, 4.73, 30.97], [3.16, 7.56, 30.93], [3.2, 7.48, 27.6], [4.55, 4.58, 27.9], [-3.89, 7.54, 43.38], [1.75, 3.31, 43.46], [1.76, 3.31, 40.35], [-3.89, 7.54, 40.33], [-3.89, 7.54, 37.22], [1.75, 3.31, 37.22], [1.75, 3.31, 34.1], [-3.89, 7.54, 34.1], [-3.9, 7.54, 31.05], [1.75, 3.28, 30.99], [1.65, 3.38, 27.92], [-3.94, 7.51, 27.93]], "largest_force_eV_per_A": 0.059}, "notes_on_the_results": {"warnings": ["ZnAl₂S₄'s bare levels, and so the dipole, are those of its partly filled plane, and may be far from a real surface's. So may the line-up, where the crystals hardly bond.", "The comparison with measurements was made on an earlier build than this pair's runs, and wasn't repeated on theirs."], "why_null": "Values of other_endings that aren't known to be sound are left out."}, "run_times": ["structure search with the learned potential PET-MAD and D3 (172 atoms): 356 s on 16 vCPUs (AMD EPYC).", "r²SCAN+rVV10 potentials and edges of a bulk crystal in our DFT code, 2 runs (2 to 14 atoms): 7 to 11 s each on 16 vCPUs (Intel Xeon).", "HSE06 band edges of a bulk crystal in our DFT code, 2 runs (2 to 14 atoms): 6 to 12 s each on 16 vCPUs (AMD EPYC).", "r²SCAN+rVV10 relaxation of a slab in our DFT code, 3 runs (60 to 172 atoms): 34 to 400 s each on 16 vCPUs (AMD EPYC).", "r²SCAN+rVV10 single point of a slab in our DFT code, 3 runs (60 to 172 atoms): 42 to 138 s each on 16 vCPUs (AMD EPYC, Intel Xeon).", "structure search with the learned potential PET-MAD and D3 (172 atoms): 417 s on 16 vCPUs (AMD EPYC).", "r²SCAN+rVV10 single point of a slab in our DFT code, 5 runs (60 to 172 atoms): 80 to 284 s each on 8 vCPUs (AMD EPYC, Intel Xeon).", "potentials and band edges of a bulk crystal in our DFT code, in r²SCAN+rVV10, 2 runs (2 to 14 atoms): 4 to 17 s each on 16 vCPUs (AMD EPYC, Intel Xeon).", "r²SCAN+rVV10 relaxation of a slab in our DFT code, 2 runs (112 to 172 atoms): 49 to 274 s each on 16 vCPUs (Intel Xeon).", "energies of bare slabs, with their faces cut and relaxed, in the learned potential PET-MAD with D3 (112 atoms): 84 s on 4 vCPUs (AMD EPYC).", "HSE06 band edges of ZnAl₂S₄, at listed points and over the zone, in our DFT code (14 atoms): 23 s on 16 vCPUs (Intel Xeon).", "HSE06 band edges of SrSe, at listed points and over the zone, in our DFT code (2 atoms): 7 s on 16 vCPUs (AMD EPYC)."]}